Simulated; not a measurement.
{"formula": "Ni7Ge8", "space_group": "P2/m", "property": "plasma frequency and Fermi velocity", "method": {"name": "r²SCAN", "program": "The DFT code and BoltzTraP2 26.3.1", "known_error": "In our tests on 28 metals, its plasma frequencies missed the measured ones by 13% in the median and were mostly too high, most of all in the magnets Fe and FeSn, at 1.7 and 2.6 times the measured."}, "notes": ["BoltzTraP2 interpolated the bands from 748 irreducible k-points. The sums over the Fermi surface are at 300 K, without spin–orbit coupling. The plasma frequency is Drude's, unscreened. All electrons are taken to have one mean free path λ, which isn't calculated. Correlations that make electrons heavier are left out."], "structure": {"cell": {"a": 4.852, "b": 3.754, "c": 11.502, "beta": 102.41}, "sites": [["Ni", "1a", 0, 0, 0], ["Ni", "1d", 0.5, 0, 0], ["Ni", "1f", 0, 0.5, 0.5], ["Ni", "2m", 0.3832, 0, 0.2131], ["Ni", "2n", 0.1358, 0.5, 0.2992], ["Ge", "2m", 0.1365, 0, 0.8108], ["Ge", "2m", 0.2518, 0, 0.4384], ["Ge", "2n", 0.2803, 0.5, 0.0756], ["Ge", "2n", 0.3519, 0.5, 0.6754]], "relaxed_in": "r²SCAN", "starting_structure": "a guess, made by putting other elements into another crystal's structure, and relaxing or resizing it with learned potentials"}, "values": {"plasma_frequency_eV": 4.18, "rms_fermi_velocity_1e5_m_per_s": 5.38, "resistivity_times_mean_free_path_1e-16_ohm_m2": 16.0, "lowest_plasma_frequency_eV": 2.43, "highest_plasma_frequency_eV": 5.59, "resistivity_times_mean_free_path_along_best_axis_1e-16_ohm_m2": 9.51, "resistivity_times_mean_free_path_along_worst_axis_1e-16_ohm_m2": 43.5}, "ground_state": {"method": "r²SCAN", "program": "dft", "energy_above_hull_meV_per_atom": 40, "magnetic_order": "none"}, "notes_on_the_results": {"notes": ["The plasma frequency is 5.59 eV along b, 3.89 along a and 2.43 normal to the ab plane, with a root mean square of 4.18. On their own k-mesh, these sums have 0.31 states per eV and atom at the Fermi level.", "The resistivity times λ is 9.51 × 10⁻¹⁶ Ω m² along b, 16.8 along a and 43.5 normal to the ab plane, with a harmonic mean of 16.0."]}, "run_times": {"this_property": ["r²SCAN single point with band energies, 5 runs (15 atoms, 240 k-points): from 17 s (bands at 110 k-points) to 51 s (bands at 320 k-points) on 16 vCPUs (AMD EPYC), summing to 2.6 min.", "BoltzTraP2, band interpolation and Boltzmann transport, 3 runs (15 atoms, 10 bands): from 4 s (110 irreducible k-points) to 6 s (748 irreducible k-points) on 4 vCPUs (Intel Xeon), summing to 14 s.", "Together these used 43 vCPU-minutes."]}}